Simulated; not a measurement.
{"formula": "CaY8", "space_group": "I4/mmm", "property": "plasma frequency and Fermi velocity", "method": {"name": "r²SCAN", "program": "The DFT code and BoltzTraP2 26.3.1", "known_error": "In our tests on 28 metals, its plasma frequencies missed the measured ones by 13% in the median and were mostly too high, most of all in the magnets Fe and FeSn, at 1.7 and 2.6 times the measured."}, "notes": ["BoltzTraP2 interpolated the bands from 430 irreducible k-points. The sums over the Fermi surface are at 300 K, without spin–orbit coupling, averaged over magnetic domains. The plasma frequency is Drude's, unscreened. All electrons are taken to have one mean free path λ, which isn't calculated. Correlations that make electrons heavier are left out.", "These are the figures of the magnetic order that is given, and can change much with that order.", "The remaining notes are on the crystal's structure and ground state.", "r²SCAN can give a metal moments that are too large, or that the real one lacks, and can choose the wrong order."], "caution": "The crystal's structure or ground state is in some doubt; see the notes after the results.", "values": {"plasma_frequency_eV": 1.67, "rms_fermi_velocity_1e5_m_per_s": 1.92, "resistivity_times_mean_free_path_1e-16_ohm_m2": 36.7, "lowest_plasma_frequency_eV": 1.39, "highest_plasma_frequency_eV": 2.13, "resistivity_times_mean_free_path_along_best_axis_1e-16_ohm_m2": 22.7, "resistivity_times_mean_free_path_along_worst_axis_1e-16_ohm_m2": 53.0}, "structure": {"cell": {"a": 10.976, "c": 5.179}, "sites": [["Ca", "2a", 0, 0, 0], ["Y", "8h", 0.3262, 0.3262, 0], ["Y", "8i", 0.3386, 0, 0]], "relaxed_in": "r²SCAN", "starting_structure": "a guess, made by putting other elements into a known structure and scaling its cell"}, "ground_state": {"method": "r²SCAN", "program": "dft", "energy_above_hull_meV_per_atom": 91, "magnetic_order": "antiferromagnetic", "kind_of_order_is_decided_in_this_method": false}, "notes_on_the_results": {"notes": ["The plasma frequency is 1.39 eV in the ab plane and 2.13 along c, with a root mean square of 1.67. On their own k-mesh, these sums have 1.01 states per eV and atom at the Fermi level.", "The resistivity times λ is 53.0 × 10⁻¹⁶ Ω m² in the ab plane and 22.7 along c, with a harmonic mean of 36.7.", "The remaining notes are on the crystal's structure and ground state.", "The magnetic order is undecided, since the runs disagree on how the lowest states rank.", "In its magnetic order, a distortion strains the crystal by up to 2.5%, which is averaged out in the structure that is given."]}, "run_times": {"this_property": ["r²SCAN single point with band energies, 7 runs (18 atoms, 384 k-points, spin-polarised): from 1.8 min (bands at 30 k-points) to 3.7 min (bands at 430 k-points) on 16 vCPUs (AMD EPYC), summing to 19 min.", "BoltzTraP2, band interpolation and Boltzmann transport, 4 runs (18 atoms, 30 bands): from 3 s (30 irreducible k-points) to 5 s (430 irreducible k-points) on 4 vCPUs (Intel Xeon), summing to 15 s.", "Together these used 5.1 vCPU-hours."]}}